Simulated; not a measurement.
{"material": "C2/m Nb₆C₅(110) on I4/mmm Sr₂ZnN₂(001)", "family": "metals on semiconductors and insulators", "design": {"substrate": "Sr2ZnN2", "film": "Nb6C5", "fit": 1}, "method": "One abrupt interface between two stoichiometric slabs in vacuum, at 0 K, with the film strained to the substrate. Indices are on the axes of each space group's standard setting. Each crystal was relaxed beforehand in r²SCAN+rVV10 in VASP. The learned potential PET-MAD ranked its faces and endings, and with D3 chose the arrangement, and but for magnetic metals and some other magnets set the film's thinning and inner displacements and each slab's far face, which DFT holds as they are. r²SCAN+rVV10 in our DFT code (PAW, 480 eV, dipole correction) relaxed up to 6 Å on each side of the interface, and the same atoms of each slab alone, for up to three pairs of endings. The values are those of the pair with the highest work of separation less the cost of its two cuts, which is the potential's less what the bare slabs gain in DFT. Band edges are those of the unstrained bulk crystals in HSE06, plus any spin–orbit shift from r²SCAN in VASP, lined up by the atoms' potentials in each slab's middle, and followed to the interface along any field there.", "check_against_measurements": {"summary": "The barriers were compared with published measurements on 249 pairs, whatever face was measured and with a pair's two barriers related by its measured gap, and were 0.45 eV off for electrons and 0.53 for holes (root mean square), with the largest misses on wide gaps. Their differences between two substrates under one metal beat predicting none, though for electrons only narrowly without the gaps of over 5 eV, but those between two metals on one substrate didn't: they were 0.44 eV off against 0.38, though 70% of those measured at 0.2 eV or more had the right sign. The works were compared with those of 62 pairs, mostly from liquid drops on ceramics or glass and then raised by 28% (the median by which the solid metals' calculated surface energies exceed their liquids' measured surface tensions), and were 0.76 J/m² too high on average, most of all on nitrides, SiC and diamond, and their differences were worse than predicting none (1.04 against 0.54 J/m²). The dipole is unchecked. Where two metals' barriers were calculated to differ by 0.65 eV or more, the measured difference was typically a third of that, so a ranking of metals is the calculation's, and may not hold in real contacts. The 25 electron barriers that were calculated at 0.6 eV or less, with 1.5 eV or more for holes, were 0.5 eV too low on average. About a fifth of the library was added after this comparison: most of its magnets, ordered alloys and semimetals, every crystal of over 24 atoms, and those with Pr, Nd or a noble gas. Eleven electron barriers with those metals, seven of them Cr's, were then 0.77 eV off, or 0.43 without Cr on BN, which was 2.2 eV too low. Three more were stopped unfinished.", "properties": {"electron barrier": {"bar": "missed, with an error in a change of substrate of 0.63 eV, against a bar of 0.40 and 1.31 for predicting no change", "least_change_taken_as_resolved": "0.65 eV"}, "hole barrier": {"bar": "missed, with an error in a change of substrate of 0.80 eV, against a bar of 0.40 and 1.71 for predicting no change", "least_change_taken_as_resolved": "0.8 eV"}}, "failed": {"a barrier's change between two metals on one substrate": "an error of 0.44 eV, against a bar of 0.40 and 0.38 for predicting no change", "work of separation": "an error in a change of 1.04 J/m², against a bar of 0.45 and 0.54 for predicting no change"}}, "known_limit": "Against measurements of liquid metals on crystals with a gap, this method's works of separation did worse than predicting no change. They are those of ideal, clean faces, and can be many times the measured ones, above all on diamond, SiC and nitrides. Our DFT code often warns that a k-mesh, which is shifted off Γ, lacks the crystal's symmetry. For 107 bulk crystals with that warning, the HSE06 gaps were within 0.1 eV of VASP's. Its effect on the slabs is untested.", "warnings": ["Nothing tests how far the two crystals would react in time, or whether this interface could be grown. Other faces, endings or oxygen contents can give very different values."], "caution": "Some of these results are doubtful; see the notes after them.", "substrate": {"formula": "Sr2ZnN2", "space_group": "I4/mmm", "lattice_lengths_A": [3.841, 3.841, 12.784], "face": "(001)", "cells_in_the_ending": 1, "outer_planes_before_relaxing": "SrN, Zn at 2.0 Å", "on_the_relaxed_bare_face": "each element's outermost atom lies at a depth of 0.0 Å for Sr, 0.2 Å for N and 2.1 Å for Zn", "hse06_gap_eV": 1.62, "r2scan_rvv10_gap_without_spin_orbit_coupling_eV": 1.08, "spin_orbit_coupling_included": true, "bare_ionisation_energy_eV": 2.22, "bare_electron_affinity_eV": 0.6}, "film": {"formula": "Nb6C5", "space_group": "C2/m", "lattice_lengths_A": [5.478, 9.474, 5.469], "face": "(110)", "cells_in_the_ending": 1, "outer_planes_before_relaxing": "Nb, C at 0.4 Å, Nb at 0.8 Å, C at 1.1 Å", "on_the_relaxed_bare_face": "each element's outermost atom lies at a depth of 0.0 Å for Nb and 0.3 Å for C", "note": "The lattice lengths are the unstrained crystal's, and the bare levels the strained film's.", "bare_work_function_eV": 3.46}, "fit": "3 cells of Nb₆C₅(110) on 6 of Sr₂ZnN₂(001), with [1-1-2] along [2-10], in 88.5 Å² and 219 atoms; the film is strained by +5.0% and −4.7% in the plane and +0.0% along its normal", "values": {"electron_barrier_eV": 0.15, "hole_barrier_eV": 1.47, "work_of_separation_J_per_m2": 1.9, "shortest_distance_across_A": 2.04, "interface_dipole_eV": 2.71}, "standard_errors": {"electron_barrier_eV": 0.08, "hole_barrier_eV": 0.08, "interface_dipole_eV": 0.08}, "definitions": {"electron_barrier_eV": "The substrate's conduction edge less the Fermi level.", "hole_barrier_eV": "The Fermi level less the substrate's valence edge.", "work_of_separation_J_per_m2": "The energy to part the interface into two relaxed slabs, with the film still strained.", "shortest_distance_across_A": "The shortest distance between an atom of the substrate and one of the film.", "interface_dipole_eV": "How far joining raises the film's levels against the substrate's, from where a common vacuum level puts them.", "standard_errors": "Rough allowances for tied endings, a field in a slab, charge in r²SCAN's bands or a semimetal's gap on the k-mesh. They aren't statistical, and leave out the method's own error."}, "search": ["the learned potential PET-MAD, with D3's dispersion, relaxed 30 placings of 3 pairs of endings, and has a work of separation of 2.04 J/m² for this one", "Sr₂ZnN₂ ends, before relaxing and in one cell of its face, in SrN, Zn at 2.0 Å", "Nb₆C₅ ends, before relaxing and in one cell of its face, in Nb, C at 0.4 Å, Nb at 0.8 Å, C at 1.1 Å"], "other_endings": ["in the same DFT with Nb₆C₅ ending in Nb, C at 0.3 Å, NbC at 0.9 Å, Nb at 1.4 Å, which ranks 0.38 J/m² behind: electron barrier 0.18 eV, hole barrier 1.44 eV, dipole +2.69 eV and work of separation 1.81 J/m², with a bare work function of 3.46 eV for Nb₆C₅ and Nb–N nearest across (its joined cell's furthest atom, of Sr, moved 2.65 Å; less sure, for a field in a slab, states deep in a bare slab's gap and a rearranged joined cell)", "in the same DFT with Nb₆C₅ ending in C, Nb at 0.4 Å, Nb at 1.1 Å, C at 1.5 Å, which ranks 0.46 J/m² behind: electron barrier 0.95 eV, hole barrier 0.67 eV, dipole +2.14 eV and work of separation 1.75 J/m², with a bare work function of 3.69 eV for Nb₆C₅ and Nb–N nearest across (its joined cell's furthest atom, of N, moved 1.85 Å; less sure, for states deep in a bare slab's gap, a rearranged joined cell and the start of a reaction or of mixing)"], "bonding": "shortest distance across 2.04 Å (Nb–N, the film's atom first); contacts within 1.17 times their covalent radii and 0.7 Å of both atoms' shortest: Nb–N 9.0 per nm² at 2.04–2.46 Å, C–Sr 7.9 per nm² at 2.56–3.12 Å, Nb–Sr 3.4 per nm² at 3.12–3.74 Å", "structure": {"cell_A": [[3.841, 7.682, 0.0], [-7.682, 7.682, 0.0], [0.0, 0.0, 51.2]], "symbols": "Sr N Zn N Sr Sr N Zn N Sr Sr N Zn N Sr Sr N Zn N Sr Sr N Zn N Sr Sr N Zn N Sr Sr N Zn N Sr Sr N Zn N Sr Sr N Zn N Sr Sr N Zn N Sr Sr N Zn N Sr Sr N Zn N Sr Sr N Zn N Sr Sr N Zn N Sr Sr N Zn N Sr Sr N Zn N Sr Sr N Zn N Sr Sr N Zn N Sr Sr N Zn N Sr Sr N Zn N Sr Sr N Zn N Sr Sr N Zn N Sr Sr N Zn N Sr Sr N Zn N Sr Nb C Nb C Nb C Nb C Nb C Nb Nb C Nb C Nb C Nb C Nb C Nb Nb C Nb C Nb C Nb C Nb C Nb Nb C Nb C Nb C Nb C Nb C Nb Nb C Nb C Nb C Nb C Nb C Nb Nb C Nb C Nb C Nb C Nb C Nb Nb C Nb C Nb C Nb C Nb C Nb Nb C Nb C Nb C Nb C Nb C Nb Nb C Nb C Nb C Nb C Nb C Nb", "substrate_atoms": 120, "positions_from_the_learned_potential_A": [[0.01, 7.68, 6.84], [-1.92, 5.76, 7.13], [-1.92, 5.76, 8.95], [-1.92, 5.76, 10.78], [-0.0, 7.68, 10.96], [-1.92, 5.76, 13.3], [-0.0, 7.68, 13.5], [-0.0, 7.68, 15.33], [-0.0, 7.68, 17.15], [-1.92, 5.76, 17.35], [-0.0, 7.68, 19.7], [-1.92, 5.76, 19.89], [-1.92, 5.76, 21.72], [-1.92, 5.76, 23.54], [-0.0, 7.68, 23.74], [-1.95, 5.69, 26.09], [0.0, 7.63, 26.19], [-0.52, 11.34, 27.97], [-1.78, 11.65, 29.42], [-3.09, 5.2, 30.05], [-3.84, 3.84, 6.84], [-1.92, 9.6, 7.13], [-1.92, 9.6, 8.95], [-1.92, 9.6, 10.78], [-0.0, 11.52, 10.96], [-1.92, 9.6, 13.3], [-0.0, 11.52, 13.5], [-0.0, 11.52, 15.33], [-0.0, 11.52, 17.15], [-1.92, 9.6, 17.35], [-0.0, 11.52, 19.7], [-1.92, 9.6, 19.89], [-1.92, 9.6, 21.72], [-1.92, 9.6, 23.54], [-0.0, 11.52, 23.74], [-1.91, 9.5, 25.97], [-0.01, 11.51, 26.25], [-3.65, 7.74, 28.06], [-3.55, 7.82, 29.89], [-1.42, 9.01, 30.01], [-3.84, 7.68, 6.84], [-5.76, 5.76, 7.13], [-5.76, 5.76, 8.95], [-1.92, 13.44, 10.78], [-3.85, 7.68, 10.96], [-1.92, 13.44, 13.3], [-3.84, 7.68, 13.5], [-3.84, 7.68, 15.33], [-3.84, 7.68, 17.15], [-1.92, 13.44, 17.35], [-3.84, 7.68, 19.7], [-1.92, 13.44, 19.89], [-1.92, 13.44, 21.72], [-1.92, 13.44, 23.54], [-3.84, 7.68, 23.74], [-5.73, 5.87, 26.02], [-3.84, 7.68, 26.27], [-3.12, 11.62, 28.08], [-4.21, 11.76, 31.22], [-5.72, 6.55, 30.29], [-3.84, 11.53, 6.84], [-5.76, 9.6, 7.13], [-5.76, 9.6, 8.95], [-5.76, 9.6, 10.78], [-3.85, 11.52, 10.96], [-5.76, 9.6, 13.3], [-3.84, 11.52, 13.5], [-3.84, 11.52, 15.33], [-3.84, 11.52, 17.15], [-5.76, 9.6, 17.35], [-3.84, 11.52, 19.7], [-5.76, 9.6, 19.89], [-5.76, 9.6, 21.72], [-5.76, 9.6, 23.54], [-3.84, 11.52, 23.74], [-5.75, 9.67, 26.12], [-3.86, 11.54, 26.43], [0.05, 0.28, 28.08], [0.04, 0.53, 29.91], [-5.12, 9.88, 29.94], [-7.68, 7.68, 6.84], [1.92, 5.76, 7.13], [1.92, 5.76, 8.95], [1.92, 5.76, 10.78], [3.84, 7.68, 10.96], [1.92, 5.76, 13.3], [3.84, 7.68, 13.5], [3.84, 7.68, 15.33], [3.84, 7.68, 17.15], [1.92, 5.76, 17.35], [3.84, 7.68, 19.7], [1.92, 5.76, 19.89], [1.92, 5.76, 21.72], [1.92, 5.76, 23.54], [3.84, 7.68, 23.74], [1.96, 5.73, 26.08], [0.01, 0.03, 26.31], [-0.42, 3.96, 28.61], [-1.0, 4.08, 30.44], [2.25, 5.79, 29.76], [0.01, 3.84, 6.84], [-1.92, 1.92, 7.13], [-1.92, 1.92, 8.95], [1.92, 9.6, 10.78], [-0.0, 3.84, 10.96], [1.92, 9.6, 13.3], [-0.0, 3.84, 13.5], [-0.0, 3.84, 15.33], [-0.0, 3.84, 17.15], [1.92, 9.6, 17.35], [-0.0, 3.84, 19.7], [1.92, 9.6, 19.89], [1.92, 9.6, 21.72], [1.92, 9.6, 23.54], [-0.0, 3.84, 23.74], [1.88, 9.61, 26.12], [0.01, 3.87, 26.82], [-0.01, 7.33, 27.95], [-0.01, 6.95, 29.73], [1.63, 9.33, 30.03], [1.75, 8.89, 44.36], [-0.25, 9.14, 44.08], [-2.38, 9.37, 43.57], [1.8, 7.1, 43.44], [-0.31, 7.33, 42.87], [-1.34, 2.37, 42.68], [0.29, 10.3, 42.33], [-1.88, 10.46, 41.9], [2.35, 8.28, 41.48], [0.14, 8.34, 41.11], [-1.98, 8.59, 40.72], [-0.13, 6.38, 39.97], [-0.97, 1.55, 39.6], [0.65, 9.3, 39.17], [-1.51, 9.64, 38.82], [2.75, 7.33, 38.37], [0.5, 7.51, 38.08], [-1.76, 7.7, 37.8], [-2.62, 2.82, 37.35], [-0.94, 10.84, 37.0], [-0.61, 0.69, 36.6], [1.12, 8.65, 36.2], [-2.16, 3.86, 35.43], [0.85, 6.71, 35.09], [-1.35, 6.77, 34.59], [1.59, 9.7, 34.26], [-0.53, 9.87, 33.66], [-2.79, 10.06, 33.44], [1.36, 7.73, 33.34], [-0.78, 7.95, 32.59], [-1.61, 3.3, 32.46], [0.02, 11.02, 31.89], [-0.5, 6.12, 31.51], [-4.65, 11.46, 44.36], [1.03, 4.02, 44.08], [-1.1, 4.24, 43.57], [-4.6, 9.66, 43.44], [0.97, 2.21, 42.87], [-3.9, 12.61, 42.68], [1.57, 5.18, 42.33], [-0.6, 5.34, 41.9], [-4.05, 10.84, 41.48], [1.42, 3.22, 41.11], [-0.7, 3.47, 40.72], [-6.53, 8.94, 39.97], [-3.53, 11.79, 39.6], [1.93, 4.18, 39.17], [-0.23, 4.51, 38.82], [-3.65, 9.89, 38.37], [-5.91, 10.07, 38.08], [-0.48, 2.58, 37.8], [2.5, 5.38, 37.35], [0.34, 5.72, 37.0], [-3.15, 10.9, 36.58], [-5.27, 11.19, 36.21], [2.98, 6.45, 35.48], [-5.55, 9.24, 35.09], [-0.1, 1.69, 34.73], [-4.79, 12.22, 34.36], [0.72, 4.76, 33.88], [-1.48, 5.02, 33.49], [-5.08, 10.31, 33.29], [0.5, 2.87, 32.8], [-4.26, 13.26, 32.69], [1.34, 5.85, 32.13], [0.37, 1.01, 31.88], [-3.37, 6.33, 44.36], [-5.37, 6.58, 44.08], [-3.66, 14.49, 43.57], [-3.32, 4.53, 43.44], [-1.59, 12.45, 42.87], [-2.62, 7.49, 42.68], [-4.83, 7.74, 42.33], [-7.01, 7.9, 41.9], [-2.77, 5.72, 41.48], [-4.98, 5.78, 41.11], [-3.26, 13.71, 40.72], [-1.41, 11.5, 39.97], [-2.25, 6.67, 39.6], [-4.47, 6.74, 39.17], [-6.63, 7.08, 38.82], [-2.37, 4.77, 38.37], [-4.62, 4.95, 38.08], [-3.04, 12.82, 37.8], [-3.9, 7.94, 37.35], [-6.06, 8.28, 37.0], [-1.87, 5.81, 36.55], [-3.98, 6.09, 36.19], [-3.44, 8.99, 35.4], [-0.43, 11.78, 35.05], [-2.6, 11.83, 34.69], [-3.52, 7.12, 34.24], [-5.71, 7.31, 33.89], [3.59, 7.57, 33.59], [-3.8, 5.14, 33.31], [-2.06, 13.1, 32.77], [-3.12, 8.17, 32.46], [-5.28, 8.44, 32.12], [-2.21, 11.39, 31.74]], "relaxed_positions_A": [[0.01, 7.68, 6.84], [-1.92, 5.76, 7.13], [-1.92, 5.76, 8.95], [-1.92, 5.76, 10.78], [-0.0, 7.68, 10.96], [-1.92, 5.76, 13.3], [0.0, 7.68, 13.5], [0.0, 7.68, 15.33], [0.0, 7.68, 17.15], [-1.92, 5.76, 17.35], [0.0, 7.68, 19.7], [-1.92, 5.76, 19.89], [-1.92, 5.76, 21.72], [-1.92, 5.76, 23.54], [0.0, 7.68, 23.74], [-1.94, 5.7, 26.1], [0.04, 7.61, 26.21], [0.03, 10.92, 27.83], [-2.31, 11.75, 29.78], [-3.26, 5.06, 30.02], [-3.84, 3.84, 6.84], [-1.92, 9.6, 7.13], [-1.92, 9.6, 8.95], [-1.92, 9.6, 10.78], [-0.0, 11.52, 10.96], [-1.92, 9.6, 13.3], [0.0, 11.52, 13.5], [0.0, 11.52, 15.33], [0.0, 11.52, 17.15], [-1.92, 9.6, 17.35], [0.0, 11.52, 19.7], [-1.92, 9.6, 19.89], [-1.92, 9.6, 21.72], [-1.92, 9.6, 23.54], [0.0, 11.52, 23.74], [-1.91, 9.53, 26.01], [-0.03, 11.63, 26.14], [-3.7, 7.72, 28.01], [-3.59, 7.78, 29.82], [-1.46, 9.06, 30.08], [-3.84, 7.68, 6.84], [-5.76, 5.76, 7.13], [-5.76, 5.76, 8.95], [-1.92, 13.44, 10.78], [-3.85, 7.68, 10.96], [-1.92, 13.44, 13.3], [-3.84, 7.68, 13.5], [-3.84, 7.68, 15.33], [-3.84, 7.68, 17.15], [-1.92, 13.44, 17.35], [-3.84, 7.68, 19.7], [-1.92, 13.44, 19.89], [-1.92, 13.44, 21.72], [-1.92, 13.44, 23.54], [-3.84, 7.68, 23.74], [-5.68, 5.81, 26.07], [-3.82, 7.71, 26.21], [-3.15, 11.64, 28.14], [-4.52, 11.6, 31.6], [-5.73, 6.62, 30.41], [-3.84, 11.53, 6.84], [-5.76, 9.6, 7.13], [-5.76, 9.6, 8.95], [-5.76, 9.6, 10.78], [-3.85, 11.52, 10.96], [-5.76, 9.6, 13.3], [-3.84, 11.52, 13.5], [-3.84, 11.52, 15.33], [-3.84, 11.52, 17.15], [-5.76, 9.6, 17.35], [-3.84, 11.52, 19.7], [-5.76, 9.6, 19.89], [-5.76, 9.6, 21.72], [-5.76, 9.6, 23.54], [-3.84, 11.52, 23.74], [-5.72, 9.67, 26.15], [-3.78, 11.51, 26.43], [0.08, 0.26, 28.11], [0.09, 0.59, 29.93], [-5.11, 9.88, 29.98], [-7.68, 7.68, 6.84], [1.92, 5.76, 7.13], [1.92, 5.76, 8.95], [1.92, 5.76, 10.78], [3.84, 7.68, 10.96], [1.92, 5.76, 13.3], [3.84, 7.68, 13.5], [3.84, 7.68, 15.33], [3.84, 7.68, 17.15], [1.92, 5.76, 17.35], [3.84, 7.68, 19.7], [1.92, 5.76, 19.89], [1.92, 5.76, 21.72], [1.92, 5.76, 23.54], [3.84, 7.68, 23.74], [1.97, 5.71, 26.14], [0.02, 0.02, 26.32], [-0.45, 4.01, 28.62], [-1.04, 4.24, 30.48], [2.23, 5.75, 29.93], [0.01, 3.84, 6.84], [-1.92, 1.92, 7.13], [-1.92, 1.92, 8.95], [1.92, 9.6, 10.78], [-0.0, 3.84, 10.96], [1.92, 9.6, 13.3], [0.0, 3.84, 13.5], [0.0, 3.84, 15.33], [0.0, 3.84, 17.15], [1.92, 9.6, 17.35], [0.0, 3.84, 19.7], [1.92, 9.6, 19.89], [1.92, 9.6, 21.72], [1.92, 9.6, 23.54], [0.0, 3.84, 23.74], [1.96, 9.55, 26.09], [0.01, 3.85, 26.81], [0.01, 7.35, 28.0], [0.04, 7.05, 29.82], [1.65, 9.33, 30.02], [1.62, 8.96, 44.49], [-0.38, 9.2, 44.22], [-2.51, 9.43, 43.71], [1.67, 7.16, 43.58], [-0.44, 7.39, 43.0], [-1.47, 2.43, 42.81], [0.16, 10.37, 42.46], [-2.02, 10.53, 42.03], [2.22, 8.35, 41.62], [0.01, 8.4, 41.24], [-2.11, 8.65, 40.85], [-0.26, 6.44, 40.1], [-1.1, 1.61, 39.73], [0.52, 9.37, 39.31], [-1.64, 9.7, 38.95], [2.62, 7.39, 38.5], [0.37, 7.58, 38.22], [-1.89, 7.76, 37.94], [-2.75, 2.89, 37.49], [-1.07, 10.9, 37.13], [-0.73, 0.75, 36.73], [1.01, 8.72, 36.32], [-2.31, 3.91, 35.55], [0.72, 6.78, 35.2], [-1.48, 6.8, 34.72], [1.47, 9.77, 34.39], [-0.66, 9.95, 33.74], [-2.91, 10.1, 33.65], [1.23, 7.81, 33.41], [-0.9, 7.98, 32.73], [-1.75, 3.29, 32.63], [-0.1, 11.06, 32.04], [-0.61, 6.12, 31.56], [-4.78, 11.52, 44.49], [0.9, 4.08, 44.22], [-1.23, 4.31, 43.71], [-4.73, 9.72, 43.58], [0.84, 2.27, 43.0], [-4.03, 12.68, 42.81], [1.44, 5.24, 42.46], [-0.73, 5.41, 42.03], [-4.18, 10.91, 41.62], [1.29, 3.28, 41.24], [-0.83, 3.53, 40.85], [-6.66, 9.0, 40.1], [-3.66, 11.85, 39.73], [1.8, 4.25, 39.31], [-0.36, 4.58, 38.95], [-3.78, 9.95, 38.5], [-6.04, 10.14, 38.22], [-0.61, 2.64, 37.94], [2.37, 5.45, 37.49], [0.21, 5.78, 37.13], [-3.28, 10.97, 36.7], [-5.4, 11.26, 36.33], [2.84, 6.52, 35.62], [-5.69, 9.29, 35.22], [-0.2, 1.74, 34.83], [-4.92, 12.3, 34.51], [0.58, 4.81, 34.01], [-1.61, 5.08, 33.6], [-5.18, 10.45, 33.3], [0.37, 2.9, 32.94], [-4.38, 13.35, 32.86], [1.22, 5.93, 32.28], [0.27, 1.06, 31.95], [-3.5, 6.4, 44.49], [-5.5, 6.64, 44.22], [-3.79, 14.55, 43.71], [-3.45, 4.6, 43.58], [-1.72, 12.51, 43.0], [-2.75, 7.56, 42.81], [-4.96, 7.8, 42.46], [-7.14, 7.97, 42.03], [-2.9, 5.78, 41.62], [-5.11, 5.84, 41.24], [-3.39, 13.78, 40.85], [-1.54, 11.56, 40.1], [-2.38, 6.73, 39.73], [-4.6, 6.81, 39.31], [-6.76, 7.14, 38.95], [-2.5, 4.83, 38.5], [-4.75, 5.01, 38.22], [-3.17, 12.88, 37.94], [-4.03, 8.01, 37.49], [-6.19, 8.34, 37.13], [-2.0, 5.88, 36.69], [-4.09, 6.15, 36.32], [-3.62, 9.03, 35.55], [-0.55, 11.84, 35.17], [-2.7, 11.88, 34.81], [-3.63, 7.18, 34.39], [-5.81, 7.39, 33.98], [3.5, 7.64, 33.73], [-3.92, 5.23, 33.39], [-2.21, 13.14, 32.91], [-3.15, 8.26, 32.65], [-5.36, 8.51, 32.24], [-2.42, 11.43, 31.79]], "largest_force_eV_per_A": 0.019}, "notes_on_the_results": {"warnings": ["The slab of Sr₂ZnN₂ carries a field, by which its levels are put 0.50 eV lower at the interface than in its middle. The values are less sure for that.", "Alone, the slab of Sr₂ZnN₂ has states deep in its gap, as a face that isn't fully reconstructed does. Its bare levels, the dipole and the work may therefore be far from a real surface's, and so may the line-up where the crystals hardly bond.", "The joined cell has rearranged, moving an atom of N in Sr₂ZnN₂ by 2.3 Å, and another search could end elsewhere.", "The crystals have begun to react or mix, and the values include that. These atoms have lost at least half of their shortest bonds to their own crystal, and are bonded to the other: 1 N of Sr₂ZnN₂ (from Zn to Nb)."]}, "run_times": ["structure search with the learned potential PET-MAD and D3 (219 atoms): 468 s on 16 vCPUs (AMD EPYC).", "r²SCAN+rVV10 potentials and edges of a bulk crystal in our DFT code (5 atoms): 4 s on 16 vCPUs (AMD EPYC).", "HSE06 band edges of a bulk crystal in our DFT code (5 atoms): 6 s on 16 vCPUs (AMD EPYC).", "r²SCAN+rVV10 relaxation of a slab in our DFT code, 3 runs (219 atoms): 2,000 to 4,007 s each on 16 vCPUs (AMD EPYC).", "r²SCAN+rVV10 single point of a slab in our DFT code, 3 runs (219 atoms): 1,340 to 2,347 s each on 60 vCPUs (AMD EPYC, Intel Xeon).", "r²SCAN+rVV10 relaxation of a slab in our DFT code, 5 runs (99 to 219 atoms): 68 to 1,798 s each on 16 vCPUs (AMD EPYC).", "r²SCAN+rVV10 single point of a slab in our DFT code, 4 runs (99 to 120 atoms): 40 to 449 s each on 16 vCPUs (AMD EPYC)."]}